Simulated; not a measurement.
{"property": "nucleation of a metal on a surface: a small cluster, flat against heaped", "metal": "Pt", "atoms": 5, "substrate": "TiN(111), with a full layer of O in the places of the next N", "series": ["Pt clusters on TiN(111), with a full layer of O in the places of the next N, by the number of atoms", "Clusters of 5 atoms on TiN(111), with a full layer of O in the places of the next N, by the metal", "Clusters of 5 Pt atoms, by the substrate"], "slab": "The slab was cut from the bulk crystal, with 7 atomic layers, of which 4 are Ti. The lowest 3 are held at the bulk's places. A held layer of O covers its back. Its cell has 108 atoms. The full, ordered layer is an idealised ending.", "method": "Plane-wave PAW DFT, with a dipole correction, a 3×3 k-mesh and 0.15 eV of Gaussian smearing, from which the energies are extrapolated to none. r²SCAN+rVV10 (cutoff 570 eV) chose the structures. RPBE (510 eV) and PBEsol (510 eV) relaxed those again wherever they give a value, with no wider search. All are on r²SCAN+rVV10's lattice. In the DFT code each final energy had a search for lower electronic states with collinear spins, which doesn't try every magnetic order. There is no spin–orbit, zero-point or thermal term, and no vibrations were calculated. The free atom is in each method's lowest state, which needn't be the real atom's.", "search": "The learned potentials PET-MAD-S v1.6.0 and PET-OMat-S v1.0.0 (with D3) and a third one relaxed 486 random, grown and altered starts, and any that split or came within 4.3 Å of its periodic image was dropped. r²SCAN+rVV10 at 450 eV on a 2×2 k-mesh shifted off Γ began to relax 24 of their low structures, and went on with 8, of which 4 had the full settings. A potential also chose some of the relaxations' steps, but every structure here ends on DFT's own forces (at most 0.06 eV/Å, or 0.08 in the other relaxed methods).", "definitions": "A cluster is heaped if an atom sits on top of others, or stands over 1.2 Å above one and clearly further from the slab, so an upright one counts. Any other is called flat, and can be tilted, puckered or even three-dimensional. Either may be a saddle. One under which a bond of the slab has parted counts apart, as reacted. Reactions, alloying and defects weren't searched for. But for their difference, the energies are of the lower of flat and heaped, and a positive binding is a gain.", "known_errors": "This method missed our own marks against measurements. In r²SCAN+rVV10, dimers' binding on metals had a median error of 47% (0.09 eV; always guessing the measured median gives 34%), too strong in 6 of 14, with the right sign in 10 of 11 changes over 0.1 eV. Lone atoms' binding, nearly all on metals, had a median error of 26% (0.53 eV; always guessing the measured median gives 15%), too strong in 21 of 26, with the right sign in 48 of 62 changes over 0.1 eV. Whether the flat cluster of six is the lower gave the observed wetting in 50 of 59 pairs, and wrongly said 'wets' in 9 and 'does not wet' in 0, while guessing that metals alone are wetted gets 50. No nitride, silica or passivated face was among these. A search of twice the effort from another seed, on 25 random pairs of this sort, ended over 0.1 eV lower for 8 of 129 structures and as much higher for 1 (by at most 1.2 eV, or 11% of that one's binding against free atoms). It found 6 forms that the first hadn't, and missed 3. With a denser mesh (and a metal one layer thicker) or a wider sheet, the binding per atom of 12 clusters of four against free atoms moved by at most 0.09 eV (2%). Heaped less flat moved by at most 0.11 eV (10% of its mean size), but for one case whose new search missed the lowest heap, by 2.0 eV.", "doubts": ["Some of these results are doubtful; see the notes after them."], "note": "Its flat form's atoms differ in height by 1.1 Å, so that form isn't a level layer.", "energies_eV": {"heaped less flat, for the whole cluster (positive if flat is lower)": {"r²SCAN+rVV10": -1.57}, "binding per atom, against lone adatoms": {"r²SCAN+rVV10": 1.94, "PBEsol": 1.99}, "binding of the last atom, against a lone adatom": {"r²SCAN+rVV10": 2.14, "PBEsol": 2.52}, "energy per atom over the bulk metal": {"r²SCAN+rVV10": 2.38, "RPBE": 1.9, "PBEsol": 2.4}, "binding per atom, against free atoms": {"r²SCAN+rVV10": 3.73, "RPBE": 2.93, "PBEsol": 4.01}, "binding against two clusters, of 3 and 2 atoms": {"r²SCAN+rVV10": 3.3, "RPBE": 3.1, "PBEsol": 3.34}}, "agreement_on_the_sign": {"binding per atom, against lone adatoms": "all 2 methods agree"}, "changes_of_form": ["In RPBE the flat cluster became heaped.", "In PBEsol the flat cluster became heaped."], "reacted_over_the_lowest_intact_in_r²SCAN+rVV10_eV": -1.03, "structures_in_r²SCAN+rVV10": {"surface_cell_ang": [[10.35, 0.0], [-5.17, 8.96]], "flat": {"shape": "planar", "raised_atoms": 0, "distances_between_neighbours_ang": [2.49, 2.51, 2.51, 2.51, 2.51, 2.6, 2.61], "each_atom's_nearest_in_the_slab_ang": ["O 2.25", "O 2.89", "O 2.24", "O 2.06", "O 2.06"], "heights_over_the_clean_slab's_highest_atom_but_H_ang": [2.25, 2.79, 2.25, 1.72, 1.72], "largest_move_of_a_slab_atom_but_H_ang": 0.22, "bader_charge_e": 0.57, "atoms'_Hirshfeld_moments_muB": [0.9, 0.0, -0.8, 0.2, 0.1], "moment_of_the_cell_muB": 0.4, "work_function_eV": 5.53, "binding_within_the_cluster_lifted_off_and_frozen_eV": 14.59, "binding_of_that_frozen_cluster_to_the_slab_eV": 2.48, "distance_to_its_periodic_image_ang": 6.0, "atoms_from_its_middle_ang": ["Pt 2.64 -0.51 0.11", "Pt 0.34 0.59 0.64", "Pt -1.77 2.03 0.10", "Pt 0.48 -1.68 -0.43", "Pt -1.68 -0.43 -0.43"], "nearest_slab_atoms_ang": ["O -2.52 -1.28 -2.10", "O 0.18 -2.84 -2.10", "O -2.36 1.95 -2.06", "O 2.89 -1.08 -2.06", "Ti -1.51 0.30 -2.94", "Ti 1.04 -1.17 -2.94", "O 0.30 0.50 -2.24", "O 2.82 1.88 -2.17", "O 0.25 3.37 -2.17"]}, "heaped": {"shape": "three-dimensional", "raised_atoms": 2, "distances_between_neighbours_ang": [2.46, 2.47, 2.48, 2.5, 2.51, 2.54, 2.6], "each_atom's_nearest_in_the_slab_ang": ["O 2.00", "O 2.06", "O 2.09", "O 4.18", "O 3.49"], "heights_over_the_clean_slab's_highest_atom_but_H_ang": [1.81, 1.88, 1.84, 3.92, 3.42], "largest_move_of_a_slab_atom_but_H_ang": 0.33, "bader_charge_e": 0.39, "atoms'_Hirshfeld_moments_muB": [-0.2, 0.0, 0.0, 0.1, 0.1], "moment_of_the_cell_muB": 0.0, "work_function_eV": 5.07, "binding_within_the_cluster_lifted_off_and_frozen_eV": 14.97, "binding_of_that_frozen_cluster_to_the_slab_eV": 3.68, "distance_to_its_periodic_image_ang": 6.4, "atoms_from_its_middle_ang": ["Pt -0.23 -0.42 -0.76", "Pt 1.91 -1.62 -0.69", "Pt -2.31 0.96 -0.74", "Pt 1.12 -0.45 1.35", "Pt -0.50 1.53 0.84"], "nearest_slab_atoms_ang": ["O -0.66 -1.10 -2.59", "O 2.03 -2.62 -2.49", "O -3.31 0.41 -2.48", "Ti -2.28 1.93 -3.18", "Ti 2.82 -1.01 -3.28", "O -0.48 2.06 -2.60", "O 2.03 0.59 -2.60", "Ti 0.27 0.46 -3.51", "O -3.18 3.46 -2.54", "O 4.58 -1.03 -2.55"]}, "reacted": {"shape": "planar", "distances_between_neighbours_ang": [2.47, 2.48, 2.48, 2.51, 2.58, 2.62, 3.18], "each_atom's_nearest_in_the_slab_ang": ["O 2.03", "O 2.13", "Ti 2.49", "O 2.13", "Ti 2.51"], "heights_over_the_clean_slab's_highest_atom_but_H_ang": [1.67, 1.69, 2.94, 1.73, 3.16], "slab_bonds_parted": {"N–Ti": 3, "Ti–Ti": 3}, "largest_move_of_a_slab_atom_but_H_ang": 1.92, "bader_charge_e": -0.47, "atoms'_Hirshfeld_moments_muB": [0.0, 0.0, 0.0, 0.0, 0.0], "moment_of_the_cell_muB": 0.0, "work_function_eV": 4.95, "distance_to_its_periodic_image_ang": 5.7, "atoms_from_its_middle_ang": ["Pt 2.01 -0.33 -0.57", "Pt -0.35 -1.49 -0.55", "Pt -0.73 0.65 0.70", "Pt -2.60 -0.44 -0.51", "Pt 1.66 1.60 0.92"], "nearest_slab_atoms_ang": ["O 2.18 -1.47 -2.24", "O -3.23 -1.43 -2.28", "O -0.48 -2.88 -2.15", "Ti 0.41 1.69 -1.25", "Ti -2.22 0.19 -3.05", "Ti 0.34 -1.23 -3.12", "Ti 2.82 0.25 -3.07", "O 2.08 1.84 -2.24", "O -0.41 0.49 -2.45", "O -3.14 1.72 -2.24", "O 4.66 0.16 -2.26"]}}, "lone_adatom": {"binding_against_the_free_atom_eV": {"r²SCAN+rVV10": 1.79, "PBEsol": 2.03}, "in_r²SCAN+rVV10": {"each_atom's_nearest_in_the_slab_ang": ["O 1.94"], "heights_over_the_clean_slab's_highest_atom_but_H_ang": [1.72], "largest_move_of_a_slab_atom_but_H_ang": 0.29, "bader_charge_e": 0.16, "atoms'_Hirshfeld_moments_muB": [0.0], "moment_of_the_cell_muB": 0.0, "work_function_eV": 4.93}}, "free_atom's_unpaired_electrons": {"r²SCAN+rVV10": 2.0, "RPBE": 2.0, "PBEsol": 2.0}, "bulk_metal_cohesive_energy_eV": {"r²SCAN+rVV10": 6.11, "RPBE": 4.83, "PBEsol": 6.41}, "clean_slab_in_r²SCAN+rVV10": {"work_function_eV": 5.64}, "other_runs": "Those of the lone adatom, the clean slab and the other references are in this pair's record of two atoms, and each smaller cluster's in its own.", "notes_on_the_results": {"doubts": ["With 4 Pt a learned potential gave a lower structure that came too near its periodic image, such as an endless chain, so a larger cell may hold a lower and longer shape.", "With 1, 2, 3, 4 and 5 Pt a reacted structure lies lower in r²SCAN+rVV10, so the intact ones that the energies use are only metastable.", "The program questioned the state or energy of the free atom in PBEsol (fractionally_occupied_shell)."]}, "run_times": ["relaxations with a learned potential, and not DFT, 5 runs (113 atoms): 1 to 22 s each on one shared H100.", "search for a cluster's structures on the learned potential PET-MAD-S v1.6.0 (113 atoms): 592 s on 8 vCPUs (AMD EPYC).", "search for a cluster's structures on the learned potential PET-OMat-S v1.0.0 (113 atoms): 498 s on 8 vCPUs (AMD EPYC).", "r²SCAN+rVV10 points of a first look at a cluster, in the DFT code, 9 runs (113 atoms): 87 to 270 s each on 8 vCPUs (AMD EPYC, AMD EPYC 9755, Intel Xeon).", "r²SCAN+rVV10 points of a first look at a cluster (first steps chosen on PET-MAD-S v1.6.0, corrected to them), in the DFT code, 5 runs (113 atoms): 160 to 305 s each on 8 vCPUs (AMD EPYC 9755, Intel Xeon).", "r²SCAN+rVV10 points of a first look at a cluster (first steps chosen on PET-OMat-S v1.0.0, corrected to them), in the DFT code, 10 runs (113 atoms): 101 to 237 s each on 8 vCPUs (AMD EPYC, Intel Xeon).", "r²SCAN+rVV10 points that relax a cluster (first steps chosen on PET-OMat-S v1.0.0, corrected to them), in the DFT code, 2 runs (113 atoms): 702 to 952 s each on 8 vCPUs (AMD EPYC).", "r²SCAN+rVV10 points that relax a cluster (first steps chosen on PET-MAD-S v1.6.0, corrected to them), in the DFT code, 2 runs (113 atoms): 178 to 1,097 s each on 8 vCPUs (AMD EPYC, Intel Xeon).", "r²SCAN+rVV10 points that relax a cluster, with the search for lower states, in the DFT code (113 atoms): 3,960 s on 32 vCPUs (AMD EPYC 9755).", "r²SCAN+rVV10 points that relax a cluster, with the search for lower states (first steps chosen on PET-MAD-S v1.6.0, corrected to them), in the DFT code, 2 runs (113 atoms): 2,877 to 4,447 s each on 32 vCPUs (AMD EPYC 9755).", "r²SCAN+rVV10 points that relax a cluster, with the search for lower states (first steps chosen on PET-OMat-S v1.0.0, corrected to them), in the DFT code (113 atoms): 1,239 s on 32 vCPUs (Intel Xeon).", "RPBE points that relax a cluster, with the search for lower states, in the DFT code, 2 runs (113 atoms): 1,056 to 2,430 s each on 32 vCPUs (AMD EPYC 9755).", "PBEsol points that relax a cluster, with the search for lower states, in the DFT code, 2 runs (113 atoms): 1,426 to 2,566 s each on 32 vCPUs (AMD EPYC 9755).", "r²SCAN+rVV10 single points of a cluster lifted off its slab, with the search for lower states, in the DFT code, 2 runs (5 atoms): 686 to 773 s each on 8 vCPUs (AMD EPYC 9755).", "RPBE points that relax a cluster, with the search for lower states (first steps chosen on PET-MAD-S v1.6.0, corrected to them), in the DFT code (113 atoms): 1,815 s on 32 vCPUs (AMD EPYC 9755).", "PBEsol points that relax a cluster, with the search for lower states (first steps chosen on PET-MAD-S v1.6.0, corrected to them), in the DFT code (113 atoms): 918 s on 32 vCPUs (AMD EPYC 9755)."]}